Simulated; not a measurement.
{"formula": "Y4Mg5Sn6", "space_group": "Cmc2_1", "property": "plasma frequency and Fermi velocity", "method": {"name": "r²SCAN", "program": "The DFT code and BoltzTraP2 26.3.1", "known_error": "In our tests on 28 metals, its plasma frequencies missed the measured ones by 13% in the median and were mostly too high, most of all in the magnets Fe and FeSn, at 1.7 and 2.6 times the measured."}, "notes": ["BoltzTraP2 interpolated the bands from 6813 irreducible k-points. The sums over the Fermi surface are at 300 K, without spin–orbit coupling. The plasma frequency is Drude's, unscreened. All electrons are taken to have one mean free path λ, which isn't calculated. Correlations that make electrons heavier are left out."], "caution": "Some of these results are doubtful; see the notes after them.", "structure": {"cell": {"a": 4.636, "b": 20.692, "c": 16.448}, "sites": [["Y", "4a", 0, 0.0107, 0], ["Y", "4a", 0, 0.0321, 0.263], ["Y", "4a", 0, 0.1637, 0.7989], ["Y", "4a", 0, 0.1735, 0.4381], ["Mg", "4a", 0, 0.155, 0.1212], ["Mg", "4a", 0, 0.303, 0.1159], ["Mg", "4a", 0, 0.3408, 0.7665], ["Mg", "4a", 0, 0.3478, 0.4777], ["Mg", "4a", 0, 0.44, 0.1735], ["Sn", "4a", 0, 0.1138, 0.6141], ["Sn", "4a", 0, 0.229, 0.972], ["Sn", "4a", 0, 0.2353, 0.2653], ["Sn", "4a", 0, 0.4306, 0.6242], ["Sn", "4a", 0, 0.4293, 0.9059], ["Sn", "4a", 0, 0.4403, 0.3483]], "relaxed_in": "r²SCAN", "starting_structure": "a guess, made by putting other elements into a known structure and scaling its cell"}, "values": {"plasma_frequency_eV": 1.02, "rms_fermi_velocity_1e5_m_per_s": 3.3, "resistivity_times_mean_free_path_1e-16_ohm_m2": 169, "lowest_plasma_frequency_eV": 0.78, "highest_plasma_frequency_eV": 1.16, "resistivity_times_mean_free_path_along_best_axis_1e-16_ohm_m2": 135, "resistivity_times_mean_free_path_along_worst_axis_1e-16_ohm_m2": 264}, "ground_state": {"method": "r²SCAN", "program": "dft", "energy_above_hull_meV_per_atom": 14, "magnetic_order": "none"}, "notes_on_the_results": {"notes": ["The plasma frequency is 1.16 eV along a, 1.07 along c and 0.78 along b, with a root mean square of 1.02. On their own k-mesh, these sums have 0.096 states per eV and atom at the Fermi level.", "The resistivity times λ is 135 × 10⁻¹⁶ Ω m² along a, 153 along c and 264 along b, with a harmonic mean of 169.", "In this method it has few carriers, whose number rests on a slight overlap of the bands, so these figures are only rough.", "The remaining notes are on the crystal's structure and ground state.", "The ground state's bands, in r²SCAN, touch or overlap only slightly, and that functional can close a real gap."]}, "run_times": {"this_property": ["r²SCAN single point with band energies, 21 runs (30 atoms, 80 k-points): from 64 s (bands at 68 k-points) to 13 min (bands at 974 k-points) on 16 vCPUs, summing to 2.8 h.", "BoltzTraP2, band interpolation and Boltzmann transport, 6 runs (30 atoms, 9 bands): from 2 s (28 irreducible k-points) to 41 s (2,541 irreducible k-points) on 4 vCPUs (AMD EPYC), summing to 56 s.", "BoltzTraP2, band interpolation and Boltzmann transport (30 atoms, 9 bands, 6,813 irreducible k-points): 2.2 min on 32 vCPUs (AMD EPYC).", "Together these used 46 vCPU-hours."]}}